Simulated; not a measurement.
{"formula": "K3VO4·7H2O", "space_group": "P2_1", "property": "Bader charges", "method": {"name": "r²SCAN, with Bader's analysis of the density", "program": "our DFT code", "known_error": "In our tests on over 100 crystals, our DFT code's and VASP's mean charges of an element differed by 0.01 e in the median, and by about 0.3 e at most, in perchlorates, where our DFT code's match a calculation with all the electrons."}, "notes": ["Sites are numbered by element in the order of the structure's list, and are given only where an element's atoms differ by 0.05 e or more.", "A Bader charge is not an oxidation state: in a salt it's usually smaller, and in an alloy it also counts how the atoms share the space.", "Our own script averages the atoms' charges, and gives any maximum of the density on a bond between two like atoms of a non-metal or metalloid to those atoms.", "The remaining notes are on the crystal's structure and ground state.", "In a chromate or an alkali metal's vanadate, the gap in r²SCAN can be too wide, as four were by 15 to 23% in our tests."], "values": {"mean_charges_e": {"K": 0.89, "V": 2.24, "O": -1.24, "H": 0.62}, "charges_of_unlike_sites_e": {"O1": -1.29, "O2": -1.28, "O3": -1.3, "O4": -1.29, "O5": -1.3, "O6": -1.15, "O7": -1.27, "O8": -1.28, "O9": -1.18, "O10": -1.13, "O11": -1.13}, "mean_basin_volumes_Å3": {"K": 20.2, "V": 7.7, "O": 18.8, "H": 1.8}}, "structure": {"cell": {"a": 7.981, "b": 9.445, "c": 8.56, "beta": 109.24}, "sites": [["K", "2a", 0.0193, 0, 0.3188], ["K", "2a", 0.0714, 0.1264, 0.7687], ["K", "2a", 0.3583, 0.5996, 0.1309], ["V", "2a", 0.4725, 0.1462, 0.2482], ["O", "2a", 0.0133, 0.6887, 0.9531], ["O", "2a", 0.0292, 0.7601, 0.533], ["O", "2a", 0.2059, 0.4389, 0.3657], ["O", "2a", 0.2652, 0.8753, 0.9341], ["O", "2a", 0.2789, 0.381, 0.8854], ["O", "2a", 0.291, 0.1757, 0.3093], ["O", "2a", 0.3008, 0.8076, 0.3384], ["O", "2a", 0.3192, 0.0641, 0.6174], ["O", "2a", 0.3786, 0.7848, 0.6846], ["O", "2a", 0.4054, 0.135, 0.0383], ["O", "2a", 0.4309, 0.4894, 0.6712], ["H", "2a", 0.0401, 0.3208, 0.419], ["H", "2a", 0.082, 0.7712, 0.9411], ["H", "2a", 0.1036, 0.1962, 0.1337], ["H", "2a", 0.1561, 0.7724, 0.5988], ["H", "2a", 0.2484, 0.3449, 0.3427], ["H", "2a", 0.2902, 0.4633, 0.4766], ["H", "2a", 0.3169, 0.8443, 0.8499], ["H", "2a", 0.3277, 0.9629, 0.9831], ["H", "2a", 0.3302, 0.103, 0.5149], ["H", "2a", 0.3384, 0.2963, 0.9462], ["H", "2a", 0.3345, 0.7878, 0.4568], ["H", "2a", 0.3474, 0.4101, 0.8135], ["H", "2a", 0.3528, 0.9636, 0.6243], ["H", "2a", 0.396, 0.871, 0.3306]], "relaxed_in": "r²SCAN", "starting_structure": "a guess, made by putting other elements into another crystal's structure, and relaxing or resizing it with learned potentials"}, "ground_state": {"method": "r²SCAN", "program": "our DFT code", "energy_above_hull_meV_per_atom": 0, "magnetic_order": "none"}, "run_times": {"this_property": ["Our DFT code, r²SCAN single point with Bader charges (58 atoms, 72 k-points): 66 s on 16 vCPUs (Intel Xeon)."]}}